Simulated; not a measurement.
{"film": "amorphous In–Ga–Zn oxide (In:Ga:Zn = 4:2:3)", "defect": "one Cl in place of an O", "series": "Cl atoms in place of O in amorphous In–Ga–Zn oxide (In:Ga:Zn = 4:2:3), from site to site", "method": "Plane-wave PAW DFT in our DFT code, at the one k-point (¼, ¼, ¼) and at the film's own fixed lattice. r²SCAN found the structures, with the middle of a smooth cutoff at 330 eV in the searches and then at 540 eV. HSE06, DD-PBE0 and HISS are single points at those structures, at 510 eV. DD-PBE0 has 1/ε∞ = 0.267 of exact exchange, by the film's calculated ε∞, and HISS is a double range-separated hybrid. An even number of electrons was relaxed without spin, and then tested for a lower magnetic state in r²SCAN, but not in the hybrids. \"HSE06, relaxed\" is no single point, but has each structure converged again in HSE06. At each charge DFT relaxed starting structures about the site. Where a first round of those gave a form of the wanted sort, with an even number of electrons, a learned potential proposed more. The lowest form of that sort was taken, which needn't be the lowest in the cell. Where hops were searched, it then settled, step by step, into any lower minimum that it reaches with its charge kept, either over less than 0.2 eV or, if that minimum is no hop away, by a way no higher than its lowest hop. The film wasn't annealed about it. At +1 it's the ion Cl⁻ at the chosen O's site, or within 2.5 Å of it. At −1, r²SCAN searched for a form that traps two further electrons on metals, of which one lies within 4.2 Å of that site or of the ion. Where there is none, or the level (+1/−1) lies over the conduction edge, it's a shallow donor as far as this search shows, and any such trap is at most metastable. Its starts had the ion at or beside its site, so that form and level are for an ion that has had no time to diffuse away. Parting into a neutral vacancy and a distant ion is often lower, and is estimated apart, where both were calculated. That adds the vacancy's formation energy to that of the added ion that is its cell's lowest in r²SCAN, with no interaction or barrier. Charge 0 wasn't searched, since all three traps of one electron that we tested gave it to the band in a larger cell. A hop moves the defect by over 1.5 Å, or changes which anions are bonded to each other. It keeps its charge all the way, and in r²SCAN has a barrier back of at least 0.15 eV. Ways on which the charge leaves for a band weren't aimed at, and don't count. A move of under 2.5 Å counts only if the ion both loses a metal and gains one. Changing places with an O was hardly searched. A hop may only cross the void that it's in, and leaving that can take several times as much, so the lowest doesn't show how mobile it is. Its hops were aimed at places between the film's atoms. Most leave its own site vacant, though an O may move in. Those by way of a second vacancy, which may be far lower, weren't searched. A hop's barrier is r²SCAN's highest saddle over the start, with no zero-point energy or correction for images. Where it has several, those within 0.1 eV of that one were tested too, and some lower ones, as where its prefactor is large. Its rate adds the waiting time over any of them that lengthens the wait by a quarter or more in some method. An untested one may still be the slowest. A rate is along that one way, and counts no time in any minimum but the start. A hop's end may fall further. A single hop may be undone, so these aren't the activation energies of diffusion. Climbing-image nudged elastic bands (NEBs) ran towards the likeliest neighbouring minima. A saddle was sought at each hump, and any that converged was relaxed down both sides, until saddles, or NEBs with no hump, joined the two ends, or a few rounds had run. The lowest hops found are given, with each sort of end in turn. Rates are from harmonic transition-state theory with quantum modes and no thermal expansion, times Skodje and Truhlar's tunnelling factor for a parabolic barrier. A prefactor is one saddle's rate divided by exp(−barrier/kT), so it includes the zero-point energy, which the barrier leaves out. Every method's rate has r²SCAN's prefactor, in which any other mode within 15 cm⁻¹ of zero counts as 15. The modes are the whole cell's, at the lower cutoff. Structures and charges are r²SCAN's. A way that was still unjoined after a few rounds of NEBs was dropped, unless those put it under every joined hop, in which case more were run. In, Ga and Zn count as bonded to O, F or N within 2.65, 2.35 and 2.5 Å, and to Cl within 0.35 more. Two anions are bonded within 2.1 Å, or 2.3 with Cl. A metal's count of O leaves out an added O₂. Its bond to O is broken or made if it passes that length by 0.15 Å on both sides.", "film's_making": "The film is modelled by 6 cubic, periodic and stoichiometric cells of 168 atoms, with no surface and no hydrogen of their own. A learned potential cooled each from a melt, at 10 K/ps from 1,900 to 700 K, at no pressure. 2 more of this film's cells were dropped for beginning to crystallise. r²SCAN relaxed the cells to zero pressure, though a cube keeps a shear stress of about 1 GPa, and aged them: it put a vacancy (neutral, and +2) or a proton at each O, or a hydride beside each metal atom, relaxed, undid that and relaxed again, and kept any form that was over 0.04 eV lower with no O–O or metal–metal bond. A wider search can still find lower ones. A sputtered or ALD film isn't made so, and its structure may differ.", "known_errors": "At 14 sites of seven such defects in two compositions, r²SCAN's search was repeated with about twice the starts and paths. Two, of F and Cl in an O's place, found lower starts and hadn't ended. Of the others' 14 lowest barriers, eight stayed within 0.05 eV, and six fell, by 3 to 23%, so a lower hop is often missed. Converged again in cells four times as large, in r²SCAN at the lower cutoff, 13 barriers moved by 0.06 eV (root mean square; 4% of their mean), and one of them by about 20%. Another, which moves 26 atoms, didn't converge there. At the same structures, 94 r²SCAN barriers, none of them O₂'s, differed in VASP by 0.05 eV (root mean square; 4% of their mean), and the oxide ion's by 9%. Against the RPA at the same structures, 131 barriers of F, Cl, N₂ and the oxide ion differed by 8% in r²SCAN, 4% in HSE06, 5% in DD-PBE0 and 14% in HISS (root mean squares, over their mean of 1.3 eV). These defects' prefactors weren't tested, and nor was the harmonic approximation.", "lab_check": "We know of no measured barrier or rate that is surely this defect's, so these values are unchecked.", "cell": {"atoms": "In32 Ga16 Zn24 O96", "side_Å": 12.91, "film's_density_g/cm³": 6.04}, "site": "cell 5, site 72 (In3), an O that was chosen at random, apart from its cell's others", "charges": [{"charge": "+1", "start": {"it_is": "a chloride ion", "its_anions": [{"atom": "Cl", "its_metals_(and_how_many_O_each_has)": "In at 2.48 Å (5 O), In at 2.67 Å (5 O), In at 2.75 Å (5 O)", "Bader_charge_e": -0.66}]}, "search": "18 relaxations at neighbouring places, 6 NEBs and 3 saddles, some of which may be the same", "hops": [{"hop": "Cl moves to another place", "its_move_Å": 2.39, "its_metals": {"kept": "In", "lost": "In2", "gained": "Zn3"}, "from_its_site_at_the_start_and_the_end_Å": [0.4, 2.6], "an_O_ends_within_1_Å_of_where_it_was": false, "saddles_on_the_way": 2, "film's_change": {"furthest_move": "Cl by 2.39 Å", "move_over_0.5_Å": "1 Cl, 3 O and 1 Zn", "bonds_broken": "3 Zn–O", "bonds_made": "1 In–O and 2 Ga–O"}, "saddle": {"its_unstable_mode_moves_most": "O", "its_anions": [{"atom": "Cl", "its_metals_(and_how_many_O_each_has)": "Zn at 2.50 Å (4 O), In at 2.59 Å (5 O), Zn at 2.83 Å (4 O)", "Bader_charge_e": -0.68}], "moving_O's_metals": "Zn at 1.87 Å (4 O), Zn at 2.02 Å (4 O), In at 2.03 Å (5 O)", "atoms_within_3.5_Å_of_the_moving_O_xyz": "O 0.00 0.00 0.00; Zn 0.30 -1.16 -1.44; Zn -1.40 1.03 -1.04; In 0.42 -0.96 1.74; O -0.36 0.26 -2.67; Cl -1.09 2.05 1.58; O -0.97 -2.59 1.55; In 2.86 1.54 0.03; O -0.72 -2.91 -1.42; O 1.73 -2.70 0.91; O 1.99 -0.08 2.74; Zn -2.64 -1.68 1.37; O 1.85 -2.11 -2.02", "imaginary_wavenumber_cm⁻¹": 61}, "end": {"it_is": "a chloride ion", "its_anions": [{"atom": "Cl", "its_metals_(and_how_many_O_each_has)": "Zn at 2.30 Å (3 O), Zn at 2.48 Å (3 O), In at 2.72 Å (5 O), Zn at 2.77 Å (4 O)", "Bader_charge_e": -0.64}]}, "end_over_the_start_eV": {"r²SCAN": 0.18, "HSE06": 0.09, "DD-PBE0": 0.08, "HISS": -0.03, "HSE06, relaxed": 0.09}, "barrier_eV": {"r²SCAN": 0.89, "HSE06": 0.85, "DD-PBE0": 0.86, "HISS": 0.86, "HSE06, relaxed": 0.87}, "barrier's_range_across_methods": {"eV": 0.04, "percent_of_their_mean": 5}, "zero-point_change_eV": 0.01, "rates": {"100 °C": {"prefactor_THz": 1.2, "log10_of_the_rate_per_second": {"r²SCAN": 0.0, "HSE06": 0.5, "DD-PBE0": 0.5, "HISS": 0.5, "HSE06, relaxed": 0.3}, "range_in_decades": 0.5}, "250 °C": {"prefactor_THz": 1.3, "log10_of_the_rate_per_second": {"r²SCAN": 3.5, "HSE06": 3.9, "DD-PBE0": 3.9, "HISS": 3.9, "HSE06, relaxed": 3.7}, "range_in_decades": 0.4}, "400 °C": {"prefactor_THz": 1.4, "log10_of_the_rate_per_second": {"r²SCAN": 5.4, "HSE06": 5.8, "DD-PBE0": 5.7, "HISS": 5.7, "HSE06, relaxed": 5.6}, "range_in_decades": 0.3}}}], "barriers_of_the_other_hops_that_were_found,_in_r²SCAN_at_the_lower_cutoff_eV": [3.36], "notes": ["r²SCAN's search also met a minimum 0.13 eV under the start, with the defect 2.8 Å away and 4 of the atoms moved by over 0.5 Å."]}], "note_on_the_runs": "A run of rough relaxations has up to four, with the time of all and the steps of the longest.", "run_times": ["rough r²SCAN relaxations of a search, in our DFT code, 5 runs (168 atoms): 453 to 823 s each on 4 vCPUs (AMD EPYC).", "rough r²SCAN bands, with their saddles and descents, in our DFT code, 6 runs (168 atoms): 358 to 3,537 s each on 4 vCPUs (AMD EPYC, Intel Xeon).", "r²SCAN saddle search and single point, in our DFT code (168 atoms): 307 s on 8 vCPUs (AMD EPYC).", "single points in HSE06, DD-PBE0, HISS, with the search for lower states, in our DFT code, 2 runs (168 atoms): 43 to 57 s each on one H100.", "HSE06 saddle search and single point, in our DFT code (168 atoms): 42 s on one H100.", "r²SCAN relaxation and single point, in our DFT code (168 atoms): 182 s on 8 vCPUs (AMD EPYC).", "HSE06 relaxation and single point, in our DFT code (168 atoms): 29 s on one H100.", "the whole cell's rough r²SCAN force constants, by finite differences, in our DFT code, 2 runs (168 atoms): 175 to 193 s each on one H100."]}